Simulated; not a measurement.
{"formula": "Y4MnZn", "space_group": "P-1", "property": "altermagnetism and spin splitting", "method": {"name": "r²SCAN", "program": "dft", "known_error": "Its classing of a given order agreed with a second analysis for all 137 antiferromagnets in our tests, so it is as sure as the calculated order and structure."}, "notes": ["These values belong to the calculated collinear order, which may well not be the real one, and another order would have others.", "The remaining notes are on the crystal's structure and ground state.", "The crystal's structure is within 0.1 Å of space group C2/m.", "r²SCAN can give a metal moments that are too large, or that the real one lacks, and can choose the wrong order."], "structure": {"cell": {"a": 5.381, "b": 8.091, "c": 8.574, "alpha": 114.01, "beta": 108.02, "gamma": 90.14}, "sites": [["Y", "2i", 0.0523, 0.2302, 0.1089], ["Y", "2i", 0.1728, 0.7508, 0.3505], ["Y", "2i", 0.3278, 0.5345, 0.6523], ["Y", "2i", 0.4029, 0.0675, 0.8027], ["Mn", "2i", 0.2573, 0.5007, 0.9998], ["Zn", "2i", 0.2088, 0.1361, 0.4145]], "relaxed_in": "r²SCAN", "starting_structure": "a guess, made by putting other elements into a known structure and scaling its cell"}, "values": {"is_altermagnet": false, "largest_spin_moment_within_a_sphere_μB": 3.78}, "ground_state": {"method": "r²SCAN", "program": "dft", "energy_above_hull_meV_per_atom": 87, "magnetic_order": "antiferromagnetic"}, "notes_on_the_results": {"notes": ["In the calculated order, spins are parallel out to 2.61 Å, and opposed in all of the Mn–Mn pairs at 2.77 Å. The real crystal's pattern can be another.", "It isn't an altermagnet, since a translation takes one spin's atoms to the other's, which makes the two spins' bands the same at every k-point. None of the orders that were searched is one.", "The remaining notes are on the crystal's structure and ground state.", "The crystal's relaxation began in space group C2/c with 12 atoms in the primitive cell, and didn't keep that symmetry."]}}